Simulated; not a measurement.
{"reaction": "Rh(CH2CHCH2)(CO)2 + SiH2Cl2 → RhH(CH2CHCH2)(SiHCl2)(CO)2", "what": "Oxidative addition in the gas: the metal inserts into the Si–H bond of SiH2Cl2.", "abbreviations": {"CH2CHCH2": "allyl"}, "about": "One reaction of two uncharged molecules in the gas. The first is a precursor for atomic layer or chemical vapour deposition, a fragment of one or the product of its earlier exchanges, and the other a co-reactant, etchant, by-product or radical that it may meet. Such reactions run where doses overlap, and are only analogues of those on a surface. The reaction was listed by rule, so the same pair may react faster in another way, and its molecules may never have been made. Each is taken as a monomer, though some, such as BH3 and many of Al's, dimerise. Formulas show which atoms are joined, and no multiple bonds.", "method": {"program": "PySCF 2.15.1, in Gaussian basis sets with density fitting. Elements beyond Kr have scalar-relativistic core potentials, and lighter ones no relativity.", "search": "The learned potential OrbMol-v2 searched each molecule's shapes, conformers and spins. It sought the path from random guesses with the bonds half made, and by drawing the free molecules together, and followed each saddle down on both sides. Isomers of one complex are taken to interconvert freely.", "structures": "The lowest few forms of each molecule and the lowest path's saddles were relaxed in ωB97X-D3(BJ), in def2-TZVP with def2-SVP on C and H. So were that path's intermediates, and the reactants' complex and the deepest one where the potential binds them by over 34 kJ/mol, in one whole spin. That functional also gave the harmonic vibrations (by finite differences), the dipoles, the Mayer bond orders and the Hirshfeld charges, whose free atoms are spherical, spin-restricted Hartree–Fock ones.", "energies": "Single points on those structures in def2-TZVPD, with no counterpoise correction. ωB97M-V is the main method, and each molecule has the spin that is lowest in it. Open shells are unrestricted, and so is a singlet saddle, pair's complex or molecule with a partly filled d shell, where ωB97X-D3(BJ) finds that lower. Those states were tested for stability only in that functional, from which the others start. The d⁰ molecules of Cr, Ru and Os were tested too, unless a doubt says otherwise, but are taken as open shells only where all four functionals prefer that by 8 kJ/mol or more, since exact exchange favours it. Other singlet molecules are restricted and untested. r²SCAN has no exact exchange, and usually puts barriers too low. Spin–orbit coupling is left out, but for the levels of free O, OH and halogen atoms, which are from separate first-order PBE0 runs in our DFT code.", "thermal_terms": "Ideal gases at 1 bar, of rigid rotors with unscaled harmonic vibrations, each in one conformer. The entropy of modes under about 100 cm⁻¹ is damped by Grimme's formula. All the methods share these terms."}, "known_errors": ["Against measurements on small molecules, ωB97M-V missed three of our five marks. Its reaction enthalpies are off by 7 kJ/mol on average (8%) in 27 cases with no transition metal, which passed, and by 20 (24%) in 14 with one, which missed. Its 16 rates of abstraction are off threefold on average, which passed. Its 12 other rates are off twentyfold, and their changes between like cases by 106%, which missed. The worst are its only two of transition metals: Ti(NMe2)4 with NH3 is ten million times too slow, for no known reason, and Fe(CO)4 with H2, which changes spin, 20,000 times too fast. Its 20 activation energies are off by 7 kJ/mol (42%), which missed. In that order CCSD(T), which lacks that Ti case, is off by 6%, 16%, elevenfold, eightfold and 21%. Four more cases have no calculated rate. Nearly all the rates are of silanes and germanes, and none is of Mo, W, Ru, Rh or Ir, nor of an exchange between centres, a silylation, an addition to an oxo or a transfer of O.", "In 47 random cases with a rate, most of them small, a separate search from other random starts gave one over ten times higher in 1 (2%), by 300,000 times, and over ten times lower in 2.", "DFT refines only the potential's lowest saddle for a stage, unless that fails. "], "molecules": {"Rh(CH2CHCH2)(CO)2": {"spin": "singlet", "charges_e": ["Rh +0.16"], "dipole_D": 2.03, "symmetry_number": 1}, "SiH2Cl2": {"spin": "singlet", "reacting_bonds": ["Si–H 1.47 Å, order 0.94"], "charges_e": ["Si +0.35"], "dipole_D": 1.23, "symmetry_number": 2}, "RhH(CH2CHCH2)(SiHCl2)(CO)2": {"spin": "singlet", "reacting_bonds": ["Rh–Si 2.30 Å, order 0.87", "Rh–H 1.58 Å, order 0.78"], "charges_e": ["Rh +0.23"], "dipole_D": 5.1, "symmetry_number": 1}}, "the_parted_bond_in_the_product": "Si–H 2.32 Å, order 0.12", "reaction_enthalpy_at_298_K_kJ_mol": {"ωB97M-V": -43.8, "PW6B95-D3(BJ)": -26.7, "PBE0-D3(BJ)": -40.1, "r²SCAN-D4": -42.2, "range": "17.1 kJ/mol, 45% of their mean size", "signs": "agree"}, "of_which_zero_point_kJ_mol": 5.6, "reaction_entropy_at_298_K_J_mol_K": -173.3, "ωB97M-V_reaction_free_energy_at_1_bar_kJ_mol": {"100 °C": 21.6, "200 °C": 39.7, "300 °C": 57.8, "400 °C": 75.7}, "paths": [{"whole_spin": "singlet", "tries": 176, "path": "The lowest found, which DFT didn't confirm whole, so it has no rate. A lower one may exist.", "stages": [{"no_saddle_in_DFT": "The potential has one between the reactants' complex and the product. DFT converged one from it, but its descents didn't reach those minima.", "electronic_energy_of_the_potentials_saddle_over_the_free_reactants_kJ_mol": {"ωB97M-V": -10.0, "PW6B95-D3(BJ)": -3.0, "PBE0-D3(BJ)": -14.3, "r²SCAN-D4": -14.0, "range": "11.3 kJ/mol, 109% of their mean size", "signs": "agree"}}]}], "doubts": ["Some of these results are doubtful; see the notes after them."], "notes_on_the_results": {"doubts": ["In ωB97X-D3(BJ) RhH(CH2CHCH2)(SiHCl2)(CO)2 has a singlet form at least 25 kJ/mol lower, in which a new C–H bond has formed and a ligand has left the Rh, so it may not last."]}, "run_times": ["search over shapes, conformers and spins, with the learned potential OrbMol-v2, 3 runs (5 to 18 atoms): 13 to 128 s each on 4 vCPUs (AMD EPYC, Intel Xeon).", "ωB97X-D3(BJ) relaxations and vibrations, and single points in four functionals, in PySCF (13 atoms): 844 s on 8 vCPUs (Intel Xeon).", "ωB97X-D3(BJ) relaxations and vibrations, and single points in four functionals, in PySCF (5 atoms): 66 s on 4 vCPUs (AMD EPYC).", "ωB97X-D3(BJ) relaxations and vibrations, and single points in four functionals, in PySCF (18 atoms): 3,317 s on 16 vCPUs (AMD EPYC).", "search for a reaction's path, with the learned potential OrbMol-v2, 2 runs (18 atoms): 441 to 903 s each on 16 vCPUs (AMD EPYC, Intel Xeon).", "ωB97X-D3(BJ) saddle search and vibrations, and single points in four functionals, in PySCF (18 atoms): 6,130 s on 16 vCPUs (AMD EPYC).", "ωB97X-D3(BJ) descents from a saddle, and single points in four functionals, in PySCF (18 atoms): 3,886 s on 16 vCPUs (Intel Xeon)."]}